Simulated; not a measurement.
{"formula": "RbSc(SeO3)(SeO4)", "space_group": "R-3m", "property": "elastic stiffness", "method": {"name": "r²SCAN, from the stresses under strains of about 1% with the atoms relaxed, at 0 K", "program": "dft", "known_error": "In our tests of r²SCAN on semiconductors and insulators without moments, the bulk modulus was typically 6% from the measured one (167 crystals), and the shear modulus 4%, mostly too high (57)."}, "notes": ["The constants are the independent ones, in Voigt's notation, with x along a and y in the plane of a and b.", "The first three moduli are a polycrystal's, as Hill's means of Reuss's and Voigt's bounds, and they give the sound speeds and the Debye temperature. The hydrostatic bulk modulus is a single crystal's, in the limit of zero pressure. The minimum conductivity is Cahill's estimate of what vibrations alone would carry in the same solid fully disordered, at high temperature, and isn't the crystal's.", "An elastically stable crystal can still have unstable vibrations.", "The remaining notes are on the crystal's structure and ground state.", "The gap in r²SCAN is typically 20 to 30% too narrow, by our tests."], "caution": "Some of these results are doubtful; see the notes after them.", "values": {"bulk_modulus_GPa": 33.0, "shear_modulus_GPa": 17.8, "young_modulus_GPa": 45.3, "poisson_ratio": 0.27, "elastically_stable": true, "elastic_constants_GPa": {"C11": 122, "C12": 44.5, "C13": 12.2, "C33": 22.2, "C44": 6.9, "C14": 0.0}, "density_g_per_cm3": 3.62, "hydrostatic_bulk_modulus_GPa": 20.9, "bulk_modulus_bounds_GPa": [20.9, 45.0], "shear_modulus_bounds_GPa": [11.9, 23.7], "universal_anisotropy_index": 6.1, "bulk_over_shear_modulus": 1.85, "young_moduli_along_x_y_z_GPa": [103, 103, 20.4], "linear_compressibilities_along_x_y_z_per_TPa": [2.93, 2.93, 41.8], "longitudinal_sound_speed_km_per_s": 3.96, "transverse_sound_speed_km_per_s": 2.22, "mean_sound_speed_km_per_s": 2.47, "debye_temperature_K": 288, "minimum_lattice_thermal_conductivity_W_per_m_K": 0.72}, "structure": {"cell": {"a": 5.587, "c": 40.783}, "sites": [["Rb", "3a", 0, 0, 0], ["Rb", "3b", 0, 0, 0.5], ["Sc", "6c", 0, 0, 0.0972], ["Se", "6c", 0, 0, 0.228], ["Se", "6c", 0, 0, 0.3833], ["O", "6c", 0, 0, 0.3438], ["O", "18h", 0.156, 0.844, 0.7912], ["O", "18h", 0.1597, 0.8403, 0.6024]], "relaxed_in": "r²SCAN", "starting_structure": "a guess, made by putting other elements into another crystal's structure, and relaxing or resizing it with learned potentials"}, "ground_state": {"method": "r²SCAN", "program": "dft", "energy_above_hull_meV_per_atom": 0, "magnetic_order": "none"}, "notes_on_the_results": {"notes": ["The crystal is so anisotropic that its polycrystal's moduli are only a rough guide."]}, "run_times": {"this_property": ["r²SCAN relaxation in a fixed cell for the elastic constants, 5 runs (22 atoms, 64 k-points): from 7 s (4 steps) to 34 s (7 steps) on 16 vCPUs, summing to 1.8 min."]}}